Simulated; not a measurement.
{"material": "P-6m2 MoP(0001) on I4/mmm Bi₂O₂Se(112)", "family": "metals on semiconductors and insulators", "design": {"substrate": "Bi2O2Se", "film": "MoP", "fit": 1}, "method": "One abrupt interface between two stoichiometric slabs in vacuum, at 0 K, with the film strained to the substrate. Indices are on the axes of each space group's standard setting. Each crystal was relaxed beforehand in r²SCAN+rVV10 in VASP. The learned potential PET-MAD ranked its faces and endings, and with D3 chose the arrangement, and but for magnetic metals and some other magnets set the film's thinning and inner displacements and each slab's far face, which DFT holds as they are. r²SCAN+rVV10 in our DFT code (PAW, 480 eV, dipole correction) relaxed up to 6 Å on each side of the interface, and the same atoms of each slab alone, for up to three pairs of endings. The values are those of the pair with the highest work of separation less the cost of its two cuts, which is the potential's less what the bare slabs gain in DFT. Band edges are those of the unstrained bulk crystals in HSE06, plus any spin–orbit shift, lined up by the atoms' potentials in each slab's middle, and followed to the interface along any field there. The spin–orbit shifts of Bi₂O₂Se are HSE06's own, on that build. They're how far the whole zone's edges move, against the mean potential, when the coupling is turned on.", "check_against_measurements": {"summary": "The barriers were compared with published measurements on 249 pairs, whatever face was measured and with a pair's two barriers related by its measured gap, and were 0.45 eV off for electrons and 0.53 for holes (root mean square), with the largest misses on wide gaps. Their differences between two substrates under one metal beat predicting none, though for electrons only narrowly without the gaps of over 5 eV, but those between two metals on one substrate didn't: they were 0.44 eV off against 0.38, though 70% of those measured at 0.2 eV or more had the right sign. The works were compared with those of 62 pairs, mostly from liquid drops on ceramics or glass and then raised by 28% (the median by which the solid metals' calculated surface energies exceed their liquids' measured surface tensions), and were 0.76 J/m² too high on average, most of all on nitrides, SiC and diamond, and their differences were worse than predicting none (1.04 against 0.54 J/m²). The dipole is unchecked. Where two metals' barriers were calculated to differ by 0.65 eV or more, the measured difference was typically a third of that, so a ranking of metals is the calculation's, and may not hold in real contacts. The 25 electron barriers that were calculated at 0.6 eV or less, with 1.5 eV or more for holes, were 0.5 eV too low on average. About a fifth of the library was added after this comparison: most of its magnets, ordered alloys and semimetals, every crystal of over 24 atoms, and those with Pr, Nd or a noble gas. Eleven electron barriers with those metals, seven of them Cr's, were then 0.77 eV off, or 0.43 without Cr on BN, which was 2.2 eV too low. Three more were stopped unfinished.", "properties": {"electron barrier": {"bar": "missed, with an error in a change of substrate of 0.63 eV, against a bar of 0.40 and 1.31 for predicting no change", "least_change_taken_as_resolved": "0.65 eV"}, "hole barrier": {"bar": "missed, with an error in a change of substrate of 0.80 eV, against a bar of 0.40 and 1.71 for predicting no change", "least_change_taken_as_resolved": "0.8 eV"}}, "failed": {"a barrier's change between two metals on one substrate": "an error of 0.44 eV, against a bar of 0.40 and 0.38 for predicting no change", "work of separation": "an error in a change of 1.04 J/m², against a bar of 0.45 and 0.54 for predicting no change"}}, "known_limit": "Against measurements of liquid metals on crystals with a gap, this method's works of separation did worse than predicting no change. They are those of ideal, clean faces, and can be many times the measured ones, above all on diamond, SiC and nitrides. Our DFT code often warns that a k-mesh, which is shifted off Γ, lacks the crystal's symmetry. For 107 bulk crystals with that warning, the HSE06 gaps were within 0.1 eV of VASP's. Its effect on the slabs is untested.", "warnings": ["Nothing tests how far the two crystals would react in time, or whether this interface could be grown. Other faces, endings or oxygen contents can give very different values."], "caution": "Some of these results are doubtful; see the notes after them.", "substrate": {"formula": "Bi2O2Se", "space_group": "I4/mmm", "lattice_lengths_A": [3.884, 3.884, 12.224], "face": "(112)", "cells_in_the_ending": 1, "outer_planes_before_relaxing": "Bi, O₂Se at 0.7 Å, Bi at 1.5 Å, Bi at 2.5 Å", "on_the_relaxed_bare_face": "each element's outermost atom lies at a depth of 0.0 Å for Bi, 0.3 Å for O and 0.4 Å for Se", "hse06_gap_eV": 0.86, "r2scan_rvv10_gap_without_spin_orbit_coupling_eV": 0.85, "spin_orbit_coupling_included": true, "bare_ionisation_energy_eV": 5.27, "bare_electron_affinity_eV": 4.41}, "film": {"formula": "MoP", "space_group": "P-6m2", "lattice_lengths_A": [3.229, 3.229, 3.18], "face": "(0001)", "cells_in_the_ending": 1, "outer_planes_before_relaxing": "Mo, P at 1.6 Å", "on_the_relaxed_bare_face": "each element's outermost atom lies at a depth of 0.0 Å for Mo and 1.4 Å for P", "note": "The lattice lengths are the unstrained crystal's, and the bare levels the strained film's.", "bare_work_function_eV": 4.2}, "fit": "4 cells of MoP(0001) on 1 of Bi₂O₂Se(112), with [10-10] along [1-10], in 36.8 Å² and 77 atoms; the film is strained by +3.8% and −1.8% in the plane and −0.4% along its normal", "values": {"electron_barrier_eV": null, "hole_barrier_eV": null, "work_of_separation_J_per_m2": 2.66, "shortest_distance_across_A": 2.15, "interface_dipole_eV": null}, "standard_errors": {"electron_barrier_eV": null, "hole_barrier_eV": null, "interface_dipole_eV": null}, "definitions": {"electron_barrier_eV": "The substrate's conduction edge less the Fermi level.", "hole_barrier_eV": "The Fermi level less the substrate's valence edge.", "work_of_separation_J_per_m2": "The energy to part the interface into two relaxed slabs, with the film still strained.", "shortest_distance_across_A": "The shortest distance between an atom of the substrate and one of the film.", "interface_dipole_eV": "How far joining raises the film's levels against the substrate's, from where a common vacuum level puts them.", "standard_errors": "Rough allowances for tied endings, a field in a slab, charge in r²SCAN's bands or a semimetal's gap on the k-mesh. They aren't statistical, and leave out the method's own error."}, "search": ["the learned potential PET-MAD, with D3's dispersion, relaxed 32 placings of 2 pairs of endings, and has a work of separation of 2.81 J/m² for this one", "Bi₂O₂Se ends, before relaxing and in one cell of its face, in Bi, O₂Se at 0.7 Å, Bi at 1.5 Å, Bi at 2.5 Å", "MoP ends, before relaxing and in one cell of its face, in Mo, P at 1.6 Å"], "other_endings": [], "bonding": "shortest distance across 2.15 Å (Mo–O, the film's atom first); contacts within 1.17 times their covalent radii and 0.7 Å of both atoms' shortest: Mo–O 5.4 per nm² at 2.15–2.16 Å, Mo–Se 8.1 per nm² at 2.50–2.61 Å, Mo–Bi 5.4 per nm² at 2.78–2.83 Å", "structure": {"cell_A": [[5.494, 0.0, 0.0], [0.0, 6.701, 0.0], [0.0, 0.0, 48.0]], "symbols": "Bi O O Se Bi Bi O O Se Bi Bi O O Se Bi Bi O O Se Bi Bi O O Se Bi Bi O O Se Bi Bi O O Se Bi Bi O O Se Bi Bi O O Se Bi P Mo P Mo P Mo P Mo P Mo P Mo P Mo P Mo P Mo P Mo P Mo P Mo P Mo P Mo P Mo P Mo", "substrate_atoms": 45, "positions_from_the_learned_potential_A": [[2.74, 0.8, 7.17], [4.05, 5.79, 7.51], [1.43, 5.79, 7.51], [5.49, 2.23, 7.54], [2.74, 4.15, 8.15], [5.49, 6.31, 9.1], [1.4, 4.52, 9.92], [4.09, 4.52, 9.91], [2.75, 1.18, 9.9], [0.0, 2.85, 10.6], [2.75, 5.12, 11.7], [4.12, 3.41, 12.43], [1.37, 3.41, 12.43], [5.49, 0.05, 12.43], [2.75, 1.69, 13.17], [5.49, 3.99, 14.2], [1.37, 2.28, 14.94], [4.12, 2.28, 14.94], [2.75, 5.63, 14.94], [5.49, 0.57, 15.67], [2.75, 2.87, 16.71], [4.12, 1.15, 17.44], [1.37, 1.15, 17.44], [5.49, 4.5, 17.44], [2.75, 6.14, 18.18], [5.49, 1.74, 19.21], [1.37, 0.03, 19.95], [4.12, 0.03, 19.95], [2.75, 3.38, 19.95], [5.49, 5.01, 20.68], [2.75, 0.61, 21.72], [4.12, 5.6, 22.45], [1.37, 5.6, 22.45], [5.49, 2.25, 22.45], [2.63, 3.88, 23.28], [5.38, 6.4, 24.09], [1.31, 4.42, 25.04], [4.04, 4.66, 25.09], [2.86, 1.09, 24.73], [5.25, 3.17, 26.07], [2.48, 5.29, 26.76], [3.53, 3.55, 27.66], [0.73, 4.29, 27.71], [5.05, 0.17, 28.11], [2.16, 1.71, 27.76], [5.1, 0.11, 40.83], [3.24, 0.11, 39.25], [5.1, 0.11, 37.67], [3.24, 0.12, 36.08], [5.09, 0.12, 34.49], [3.23, 0.11, 32.92], [5.11, 0.07, 31.34], [3.26, 0.14, 29.84], [5.1, 3.46, 40.83], [3.24, 3.46, 39.25], [5.1, 3.46, 37.67], [3.24, 3.47, 36.08], [5.09, 3.46, 34.5], [3.23, 3.48, 32.93], [5.07, 3.5, 31.3], [3.29, 3.49, 29.8], [2.35, 1.78, 40.83], [0.5, 1.79, 39.25], [2.35, 1.79, 37.67], [0.5, 1.79, 36.08], [2.35, 1.79, 34.49], [0.5, 1.79, 32.94], [2.35, 1.83, 31.29], [0.39, 1.78, 29.92], [2.35, 5.13, 40.83], [0.5, 5.14, 39.25], [2.35, 5.14, 37.67], [0.5, 5.14, 36.08], [2.35, 5.15, 34.5], [0.5, 5.13, 32.92], [2.32, 5.13, 31.22], [0.47, 5.05, 29.69]], "relaxed_positions_A": [[2.74, 0.8, 7.17], [4.05, 5.79, 7.51], [1.43, 5.79, 7.51], [5.49, 2.23, 7.54], [2.74, 4.15, 8.15], [5.49, 6.31, 9.1], [1.4, 4.52, 9.92], [4.09, 4.52, 9.91], [2.75, 1.18, 9.9], [0.0, 2.85, 10.6], [2.75, 5.12, 11.7], [4.12, 3.41, 12.43], [1.37, 3.41, 12.43], [5.49, 0.05, 12.43], [2.75, 1.69, 13.17], [5.49, 3.99, 14.2], [1.37, 2.28, 14.94], [4.12, 2.28, 14.94], [2.75, 5.63, 14.94], [5.49, 0.57, 15.67], [2.75, 2.87, 16.71], [4.12, 1.15, 17.44], [1.37, 1.15, 17.44], [5.49, 4.5, 17.44], [2.75, 6.14, 18.18], [5.49, 1.74, 19.21], [1.37, 0.03, 19.95], [4.12, 0.03, 19.95], [2.75, 3.38, 19.95], [5.49, 5.01, 20.68], [2.75, 0.61, 21.72], [4.12, 5.6, 22.45], [1.37, 5.6, 22.45], [5.49, 2.25, 22.45], [2.63, 3.9, 23.31], [5.38, 6.4, 24.08], [1.3, 4.42, 25.04], [4.03, 4.64, 25.09], [2.83, 1.07, 24.74], [5.26, 3.19, 26.07], [2.48, 5.32, 26.8], [3.53, 3.58, 27.69], [0.7, 4.36, 27.69], [5.07, 0.21, 28.11], [2.16, 1.76, 27.79], [5.09, 0.13, 40.84], [3.24, 0.14, 39.27], [5.09, 0.14, 37.69], [3.24, 0.14, 36.1], [5.1, 0.14, 34.51], [3.23, 0.13, 32.94], [5.13, 0.09, 31.37], [3.28, 0.18, 29.85], [5.09, 3.48, 40.84], [3.24, 3.49, 39.27], [5.09, 3.49, 37.69], [3.24, 3.49, 36.1], [5.1, 3.49, 34.53], [3.23, 3.52, 32.96], [5.09, 3.53, 31.36], [3.33, 3.51, 29.83], [2.35, 1.81, 40.84], [0.49, 1.81, 39.27], [2.34, 1.81, 37.69], [0.49, 1.82, 36.1], [2.36, 1.81, 34.52], [0.5, 1.83, 32.97], [2.37, 1.86, 31.31], [0.39, 1.85, 29.94], [2.35, 5.16, 40.84], [0.49, 5.16, 39.27], [2.34, 5.17, 37.69], [0.49, 5.17, 36.1], [2.36, 5.17, 34.52], [0.51, 5.15, 32.94], [2.34, 5.16, 31.22], [0.47, 5.06, 29.72]], "largest_force_eV_per_A": 0.053}, "notes_on_the_results": {"warnings": ["The Fermi level has reached r²SCAN's own conduction band, whose carriers hold it back, so the barriers are less sure. The edges are read just behind the relaxed atoms.", "The joined cell has rearranged, moving an atom of O in Bi₂O₂Se by 1.2 Å, and another search could end elsewhere.", "The comparison with measurements had no search of the whole zone, and took every spin–orbit shift from r²SCAN, so it doesn't test how the edges of Bi₂O₂Se are found here."], "why_null": "Values of electron_barrier_eV, hole_barrier_eV and interface_dipole_eV that aren't known to be sound are left out."}, "run_times": ["structure search with the learned potential PET-MAD and D3 (77 atoms): 138 s on 16 vCPUs (Intel Xeon).", "r²SCAN+rVV10 potentials and edges of a bulk crystal in our DFT code (5 atoms): 5 s on 16 vCPUs (AMD EPYC).", "HSE06 band edges of a bulk crystal in our DFT code (5 atoms): 6 s on 16 vCPUs (AMD EPYC).", "r²SCAN+rVV10 relaxation of a slab in our DFT code, 3 runs (32 to 77 atoms): 37 to 189 s each on 16 vCPUs (AMD EPYC).", "r²SCAN+rVV10 single point of a slab in our DFT code, 3 runs (32 to 77 atoms): 20 to 184 s each on 16 vCPUs (AMD EPYC).", "HSE06 band edges of Bi₂O₂Se, at listed points and over the zone, in our DFT code (5 atoms): 14 s on 16 vCPUs (AMD EPYC).", "HSE06 band edges of Bi₂O₂Se over the zone, without and with spin–orbit coupling, each started from r²SCAN, in our DFT code (5 atoms): 34 s on 16 vCPUs (Intel Xeon)."]}